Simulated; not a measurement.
{"material": "amorphous Si₅₆Y₄₄ oxide", "family": "silicate, aluminate and oxynitride glasses", "design": {"Al": 0, "Mg": 0, "Sr": 0, "La": 0, "Y": 44, "Sc": 0, "Ta": 0, "Ti": 0, "nitrogen": 0}, "nominal_atomic_percent": {"Si": 20.14, "Y": 15.83, "O": 64.03}, "method": "One small cell of this glass, which a learned potential quenched from the melt. r²SCAN in the DFT code relaxed the atoms without spin, in a cell whose volume the potential had set, and HSE06 was run on the result. A gap lies between a cell's highest filled and lowest empty levels at Γ, so tail and defect states count. The formation energy is from the elements' crystals and O₂ and N₂ molecules, with no correction. The quench is many orders of magnitude faster than any real melt's, and the glass has no hydrogen or pores, so a deposited film may be denser or lighter. This composition may crystallise or unmix when it is really melted.", "check_against_measurements": "None of these values has been checked against measurements.", "atoms_in_the_cell": {"O": 50, "Si": 16, "Y": 12}, "shows_crystalline_order": false, "formation_energy_ev_per_atom": -3.285, "r2scan_gap_ev": 4.485, "hse06_gap_ev": 5.519, "relaxation": {"converged": true, "steps": 12, "energy_change_ev": -0.159, "largest_force_left_ev_per_angstrom": 0.038}, "structure_from_the_learned_potential": {"cubic_cell_side_angstrom": 10.219, "positions_angstrom": {"O": [[6.966, 4.471, 0.296], [8.264, 6.277, 9.009], [0.128, 7.263, 7.375], [10.116, 6.045, 4.606], [1.083, 1.913, 6.779], [5.757, 9.147, 9.251], [5.841, 8.393, 3.345], [3.317, 8.081, 1.231], [2.434, 0.544, 5.016], [6.49, 4.619, 7.91], [1.271, 3.699, 8.803], [5.989, 5.955, 2.3], [1.542, 9.153, 9.95], [8.39, 4.737, 2.464], [7.165, 0.464, 4.345], [4.363, 1.293, 3.134], [1.888, 2.939, 4.166], [2.675, 6.803, 9.074], [9.98, 0.698, 4.001], [4.596, 1.737, 0.586], [0.881, 8.453, 3.513], [0.999, 4.904, 6.535], [8.519, 8.621, 3.315], [6.949, 9.848, 1.7], [8.459, 5.101, 6.364], [9.352, 9.764, 0.631], [7.577, 10.019, 7.432], [5.939, 4.5, 5.277], [6.237, 7.335, 6.393], [1.294, 0.842, 1.565], [0.999, 4.535, 2.443], [9.5, 9.113, 5.663], [3.436, 3.576, 2.145], [2.997, 5.524, 3.975], [2.854, 1.548, 8.773], [5.649, 6.536, 9.525], [9.608, 3.291, 4.953], [7.436, 0.96, 9.714], [5.408, 1.383, 8.274], [8.499, 1.84, 1.688], [4.284, 3.71, 9.063], [6.024, 3.242, 2.435], [3.645, 6.294, 6.442], [4.869, 0.064, 5.947], [0.335, 1.178, 9.222], [0.842, 6.801, 0.634], [7.28, 2.621, 6.317], [3.531, 2.763, 6.124], [2.817, 8.871, 6.964], [3.392, 8.461, 4.511]], "Si": [[2.411, 4.257, 3.205], [4.325, 2.133, 9.236], [1.379, 2.13, 8.449], [9.834, 9.299, 4.083], [4.621, 2.469, 2.034], [6.852, 4.613, 1.928], [7.056, 9.44, 3.323], [0.61, 0.15, 0.259], [3.464, 9.601, 5.699], [6.85, 5.475, 9.248], [9.885, 4.754, 5.58], [2.141, 7.679, 0.122], [7.035, 4.239, 6.434], [2.197, 2.087, 5.538], [8.075, 0.552, 0.89], [6.519, 0.227, 8.607]], "Y": [[5.509, 1.918, 5.078], [1.648, 7.153, 5.717], [5.538, 7.857, 1.094], [5.055, 6.52, 4.597], [4.599, 7.731, 7.852], [9.992, 2.664, 2.857], [2.691, 9.794, 2.777], [0.276, 5.793, 8.823], [8.26, 7.834, 7.057], [3.161, 4.542, 7.506], [8.845, 1.131, 5.953], [9.923, 6.354, 2.496]]}}, "structure_relaxed_by_dft": {"cubic_cell_side_angstrom": 10.219, "positions_angstrom": {"O": [[7.026, 4.511, 0.143], [8.109, 6.411, 8.91], [0.077, 7.19, 7.35], [10.055, 5.966, 4.626], [1.115, 1.959, 6.81], [5.86, 9.147, 9.241], [5.748, 8.403, 3.294], [3.253, 8.07, 1.167], [2.519, 0.664, 5.061], [6.392, 4.671, 7.786], [1.27, 3.706, 8.845], [6.12, 5.995, 2.152], [1.485, 9.098, 9.859], [8.475, 4.71, 2.31], [7.1, 0.378, 4.423], [4.482, 1.33, 3.244], [1.938, 3.014, 4.237], [2.665, 6.758, 9.02], [9.94, 0.673, 3.932], [4.569, 1.667, 0.671], [0.811, 8.434, 3.438], [1.093, 4.857, 6.51], [8.453, 8.584, 3.347], [6.95, 9.876, 1.717], [8.637, 4.886, 6.613], [9.339, 9.76, 0.615], [7.569, 10.147, 7.421], [6.254, 4.711, 5.132], [6.265, 7.444, 6.354], [1.322, 0.769, 1.524], [1.075, 4.538, 2.434], [9.514, 9.154, 5.653], [3.522, 3.583, 2.228], [3.012, 5.591, 3.977], [2.859, 1.543, 8.834], [5.504, 6.525, 9.423], [9.612, 3.24, 4.936], [7.441, 1.03, 9.759], [5.389, 1.39, 8.32], [8.545, 1.84, 1.709], [4.315, 3.695, 9.22], [6.104, 3.28, 2.287], [3.72, 6.326, 6.449], [4.733, 9.982, 6.223], [0.33, 1.189, 9.23], [0.763, 6.759, 0.543], [7.209, 2.604, 6.299], [3.598, 2.844, 6.255], [2.541, 8.805, 6.936], [3.274, 8.51, 4.5]], "Si": [[2.472, 4.293, 3.233], [4.318, 2.124, 9.329], [1.399, 2.148, 8.481], [9.792, 9.28, 4.059], [4.703, 2.471, 2.096], [6.928, 4.62, 1.778], [7.0, 9.414, 3.322], [0.606, 0.104, 0.22], [3.267, 9.564, 5.745], [6.742, 5.519, 9.13], [9.945, 4.678, 5.614], [2.074, 7.62, 0.044], [7.107, 4.238, 6.395], [2.268, 2.208, 5.621], [8.087, 0.567, 0.919], [6.551, 0.284, 8.649]], "Y": [[5.433, 1.62, 5.371], [1.653, 7.053, 5.718], [5.525, 7.831, 1.015], [5.12, 6.513, 4.621], [4.598, 7.899, 7.743], [10.065, 2.662, 2.821], [2.727, 9.767, 2.744], [0.035, 5.702, 8.737], [8.235, 7.958, 7.092], [3.192, 4.705, 7.773], [8.865, 1.164, 5.891], [9.963, 6.321, 2.491]]}}, "run_times": ["a learned potential's quench at 7 K/ps in LAMMPS, 4 melts to a run, 4 runs (403 atoms): 3,274 to 4,051 s each on 4 vCPUs (AMD EPYC).", "a learned potential's quench of 6 small cells in LAMMPS (78 atoms): 180 s on 4 vCPUs (AMD EPYC).", "r²SCAN relaxation, 6 runs (78 to 83 atoms): 26 to 98 s each on 16 vCPUs (Intel Xeon).", "r²SCAN single point, 6 runs (78 to 83 atoms): 7 to 13 s each on 16 vCPUs (Intel Xeon).", "HSE06 single point, 6 runs (78 to 83 atoms): 17 to 42 s each on 16 vCPUs (Intel Xeon)."]}